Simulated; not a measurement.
{"reaction": "Nb(CH3)2F3 + Al(CH3)3 → Nb(CH3)3F2 + Al(CH3)2F", "what": "Exchange of ligands in the gas: F on Nb changes places with CH3 on the Al of Al(CH3)3.", "about": "One reaction of two uncharged molecules in the gas. The first is a precursor for atomic layer or chemical vapour deposition, a fragment of one or the product of its earlier exchanges, and the other a co-reactant, etchant, by-product or radical that it may meet. Such reactions run where doses overlap, and are only analogues of those on a surface. The reaction was listed by rule, so the same pair may react faster in another way, and its molecules may never have been made. Each is taken as a monomer, though some, such as BH3 and many of Al's, dimerise. Formulas show which atoms are joined, and no multiple bonds.", "method": {"program": "PySCF 2.15.1, in Gaussian basis sets with density fitting. Elements beyond Kr have scalar-relativistic core potentials, and lighter ones no relativity.", "search": "The learned potential OrbMol-v2 searched each molecule's shapes, conformers and spins. It sought the path from random guesses with the bonds half made, and by drawing the free molecules together, and followed each saddle down on both sides. Isomers of one complex are taken to interconvert freely.", "structures": "The lowest few forms of each molecule and the lowest path's saddles were relaxed in ωB97X-D3(BJ), in def2-TZVP with def2-SVP on C and H. So were that path's intermediates, and the reactants' complex and the deepest one where the potential binds them by over 34 kJ/mol, in one whole spin. That functional also gave the harmonic vibrations (by finite differences), the dipoles, the Mayer bond orders and the Hirshfeld charges, whose free atoms are spherical, spin-restricted Hartree–Fock ones.", "energies": "Single points on those structures in def2-TZVPD, with no counterpoise correction. ωB97M-V is the main method, and each molecule has the spin that is lowest in it. Open shells are unrestricted, and so is a singlet saddle, pair's complex or molecule with a partly filled d shell, where ωB97X-D3(BJ) finds that lower. Those states were tested for stability only in that functional, from which the others start. The d⁰ molecules of Cr, Ru and Os were tested too, unless a doubt says otherwise, but are taken as open shells only where all four functionals prefer that by 8 kJ/mol or more, since exact exchange favours it. Other singlet molecules are restricted and untested. r²SCAN has no exact exchange, and usually puts barriers too low. Spin–orbit coupling is left out, but for the levels of free O, OH and halogen atoms, which are from separate first-order PBE0 runs in our DFT code.", "CCSD(T)": "On restricted Hartree–Fock orbitals with a frozen core, in def2-TZVPP, plus MP2's change on going to def2-QZVPP. It isn't extrapolated to a complete basis. Transition metals' outer s and p shells, and the d shells of Ga to Br and In to I, are correlated in these valence bases with no counterpoise correction, which overbinds their saddles and complexes (by up to 26 kJ/mol, or 39%, in a few tests in MP2).", "thermal_terms": "Ideal gases at 1 bar, of rigid rotors with unscaled harmonic vibrations, each in one conformer. The entropy of modes under about 100 cm⁻¹ is damped by Grimme's formula. All the methods share these terms.", "rates": "Transition-state theory from the free reactants over each saddle, with Eckart's tunnelling. That is in series with their meeting, as hard spheres 5 Å across, and with the products' parting, by detailed balance with such a meeting (or for a single product, with its falling apart at kT/h). They're forward rates, in the limit of high pressure, with any complex in a steady state. An error of 10 kJ/mol changes one eightfold at 300 °C. The shared entropies' error can be tenfold too, and isn't in the spread."}, "known_errors": ["Against measurements on small molecules, ωB97M-V missed three of our five marks. Its reaction enthalpies are off by 7 kJ/mol on average (8%) in 27 cases with no transition metal, which passed, and by 20 (24%) in 14 with one, which missed. Its 16 rates of abstraction are off threefold on average, which passed. Its 12 other rates are off twentyfold, and their changes between like cases by 106%, which missed. The worst are its only two of transition metals: Ti(NMe2)4 with NH3 is ten million times too slow, for no known reason, and Fe(CO)4 with H2, which changes spin, 20,000 times too fast. Its 20 activation energies are off by 7 kJ/mol (42%), which missed. In that order CCSD(T), which lacks that Ti case, is off by 6%, 16%, elevenfold, eightfold and 21%. Four more cases have no calculated rate. Nearly all the rates are of silanes and germanes, and none is of Mo, W, Ru, Rh or Ir, nor of an exchange between centres, a silylation, an addition to an oxo or a transfer of O.", "In 47 random cases with a rate, most of them small, a separate search from other random starts gave one over ten times higher in 1 (2%), by 300,000 times, and over ten times lower in 2.", "DFT refines only the potential's lowest saddle for a stage, unless that fails. "], "molecules": {"Nb(CH3)2F3": {"spin": "singlet", "reacting_bonds": ["Nb–F 1.88 Å, order 0.96"], "charges_e": ["Nb +0.98"], "dipole_D": 1.62, "symmetry_number": 2}, "Al(CH3)3": {"spin": "singlet", "reacting_bonds": ["Al–C 1.96 Å, order 1.05"], "dipole_D": 0.01, "symmetry_number": 6}, "Nb(CH3)3F2": {"spin": "singlet", "reacting_bonds": ["Nb–C 2.13 Å, order 1.11"], "charges_e": ["Nb +0.90"], "dipole_D": 0.01, "symmetry_number": 6}, "Al(CH3)2F": {"spin": "singlet", "reacting_bonds": ["Al–F 1.67 Å, order 1.06"], "charges_e": ["Al +0.65"], "dipole_D": 1.97, "symmetry_number": 2}}, "reaction_enthalpy_at_298_K_kJ_mol": {"ωB97M-V": -22.6, "PW6B95-D3(BJ)": -25.8, "PBE0-D3(BJ)": -22.5, "r²SCAN-D4": -20.6, "CCSD(T)": -30.5, "range": "9.9 kJ/mol, 41% of their mean size", "signs": "agree"}, "of_which_zero_point_kJ_mol": -0.7, "reaction_entropy_at_298_K_J_mol_K": 8.2, "ωB97M-V_reaction_free_energy_at_1_bar_kJ_mol": {"100 °C": -25.3, "200 °C": -25.6, "300 °C": -25.8, "400 °C": -25.9}, "paths": [{"whole_spin": "singlet", "tries": 64, "path": "The lowest found. A lower one may exist.", "stages": [{"no_barrier": "On the potential the free reactants can fall together into the products' complex with no barrier. ωB97X-D3(BJ) single points at 16 places on that approach, from +3 to -69 kJ/mol over those molecules in their lowest spins, show none over 4 kJ/mol, though one between two of them wouldn't show, and that functional and basis tend to bind more than ωB97M-V does."}], "lowest_complexes_found": [{"what": "the products' complex", "enthalpy_over_the_free_reactants_at_298_K_kJ_mol": {"ωB97M-V": -128.8, "PW6B95-D3(BJ)": -133.2, "PBE0-D3(BJ)": -120.8, "r²SCAN-D4": -128.3, "range": "12.4 kJ/mol, 10% of their mean size", "signs": "agree"}, "entropy_at_298_K_J_mol_K": -180.9, "parting": ["Nb–F 2.18 Å, order 0.36", "Al–C 3.55 Å, order 0.00"], "forming": ["Nb–C 2.14 Å, order 1.20", "Al–F 1.80 Å, order 0.61"], "other_bonds_between_the_two": ["F–Al 1.81 Å, order 0.58"], "charge_on_the_first_reactants_atoms_e": 0.0}, {"what": "the reactants' complex", "enthalpy_over_the_free_reactants_at_298_K_kJ_mol": {"ωB97M-V": -42.0, "PW6B95-D3(BJ)": -40.0, "PBE0-D3(BJ)": -34.6, "r²SCAN-D4": -41.2, "range": "7.4 kJ/mol, 19% of their mean size", "signs": "agree"}, "entropy_at_298_K_J_mol_K": -172.7, "parting": ["Nb–F 2.00 Å, order 0.49", "Al–C 2.02 Å, order 0.81"], "forming": ["Nb–C 2.79 Å, order 0.26", "Al–F 1.89 Å, order 0.42"], "charge_on_the_first_reactants_atoms_e": 0.15}]}], "rates": {"no_saddle": "The methods enter only by the reaction's free energy, so their agreement says nothing of the rate's error.", "°C": [100, 200, 300, 400], "log10_rate_constant_cm3_per_molecule_and_s": {"hard spheres": [-9.5, -9.5, -9.4, -9.4]}, "ωB97M-V_log10_chance_per_collision": [0.0, 0.0, 0.0, 0.0], "ωB97M-V_limited_at_300_°C_by": "the reactants' meeting, so this is only a ceiling, and the need to line up can make the real rate far lower"}, "run_times": ["search over shapes, conformers and spins, with the learned potential OrbMol-v2, 4 runs (10 to 15 atoms): 19 to 26 s each on 4 vCPUs (AMD EPYC, Intel Xeon).", "ωB97X-D3(BJ) relaxations and vibrations, and single points in four functionals, in PySCF, 2 runs (12 to 15 atoms): 276 to 854 s each on 8 vCPUs (AMD EPYC).", "ωB97X-D3(BJ) relaxations and vibrations, and single points in four functionals, in PySCF, 2 runs (10 to 13 atoms): 127 to 320 s each on 4 vCPUs (AMD EPYC).", "search for a reaction's path, with the learned potential OrbMol-v2 (25 atoms): 1,005 s on 16 vCPUs (AMD EPYC).", "ωB97X-D3(BJ) single points along a path, in PySCF (25 atoms): 708 s on 16 vCPUs (AMD EPYC).", "ωB97X-D3(BJ) relaxation of a complex, its vibrations, and single points in four functionals, in PySCF, 2 runs (25 atoms): 2,233 to 3,582 s each on 16 vCPUs (AMD EPYC).", "CCSD(T) in a triple-zeta basis, and MP2 in that and a quadruple-zeta one, in PySCF, 2 runs (12 to 15 atoms): 2,630 to 3,344 s each on 16 vCPUs (Intel Xeon).", "CCSD(T) in a triple-zeta basis, and MP2 in that and a quadruple-zeta one, in PySCF, 2 runs (10 to 13 atoms): 176 to 398 s each on 8 vCPUs (AMD EPYC)."]}